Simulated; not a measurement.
{"series": "Zn at the Σ5 (310)[001] symmetric tilt boundary of fcc metals", "what_changes": "the host", "about": "These values are gathered from the members' own records, and the series may have further members that aren't given here. A pair of members is compared in the methods that have both. The methods disagree on it if two put it in opposite orders, each by more than any stated margin, and it's otherwise too close to tell if one is within that margin. Signs are counted likewise. A percentage is null where the mean size is within the margin. Agreement between methods doesn't show that they're right.", "quantities": [{"quantity": "segregation energy, in eV: the guest's lowest form at the boundary less its lowest in the bulk, so negative where it's bound", "methods_and_checks": ["r²SCAN relaxations, from a learned potential's search, with the other methods as single points on those structures, scaled to their own lattices. They're at 0 K, with one guest in a small periodic cell. In our tests on 14 cases in metals, twice the area moved the lowest segregation energy by 0.04 eV on average (6% of the mean size, and at most 0.20 eV), and the change in the work of separation by 0.05 eV on average (5% of the mean size, and at most 0.39 eV). Harder searches on other potentials found a form over 0.05 eV lower, in the bulk or at the boundary, in none of 40 random cases, and on the faces in 1 of 40. This sort missed its lab check, of segregation energies in metals. Differences between guests' enthalpies in one metal were off by 0.43 eV, or 139% of their measured size. The median of three of our higher-energy boundaries stood for a polycrystal. Ours is the lowest site's energy at 0 K, while a measurement is made hot, and averages over many sites."], "members": [{"member": "Al", "r²SCAN": -0.19, "PBEsol": -0.15, "RPBE": -0.13}, {"member": "Cu", "r²SCAN": -0.18, "PBEsol": -0.19, "RPBE": -0.17}, {"member": "Rh", "r²SCAN": -0.15, "PBEsol": -0.2, "RPBE": -0.14}, {"member": "Ir", "r²SCAN": -0.31, "PBEsol": -0.36, "RPBE": -0.38}], "agreement": {"margin": 0.05, "all methods": {"on_each_member's_sign": {"agree": 4, "disagree": 0}, "on_each_pair's_order": {"agree": 3, "disagree": 0, "too_close_to_tell": 3}}, "PBEsol against r²SCAN": {"on_each_member's_sign": {"agree": 4, "disagree": 0}, "on_each_pair's_order": {"agree": 3, "disagree": 0, "too_close_to_tell": 3}, "mean_difference": -0.0175, "mean_absolute_difference_as_percent_of_the_mean_size": 18.1, "mean_absolute_difference_in_changes_between_members_as_percent_of_their_mean_size": 63.3}, "RPBE against r²SCAN": {"on_each_member's_sign": {"agree": 4, "disagree": 0}, "on_each_pair's_order": {"agree": 3, "disagree": 0, "too_close_to_tell": 3}, "mean_difference": 0.0025, "mean_absolute_difference_as_percent_of_the_mean_size": 18.1, "mean_absolute_difference_in_changes_between_members_as_percent_of_their_mean_size": 79.6}}}, {"quantity": "change in the ideal work of separation, in eV for each guest, when the boundary is parted into two free faces, with the guest in its lowest form on or just under either face", "methods_and_checks": ["r²SCAN relaxations, from a learned potential's search, with the other methods as single points on those structures, scaled to their own lattices. They're at 0 K, with one guest in a small periodic cell. In our tests on 14 cases in metals, twice the area moved the lowest segregation energy by 0.04 eV on average (6% of the mean size, and at most 0.20 eV), and the change in the work of separation by 0.05 eV on average (5% of the mean size, and at most 0.39 eV). Harder searches on other potentials found a form over 0.05 eV lower, in the bulk or at the boundary, in none of 40 random cases, and on the faces in 1 of 40. This sort passed its lab check, of the sign of a guest's effect on cohesion in metals. Most of those measurements are loose, and the size of the change is unchecked."], "members": [{"member": "Al", "r²SCAN": -0.12, "PBEsol": -0.13, "RPBE": -0.23}, {"member": "Cu", "r²SCAN": -0.16, "PBEsol": -0.17, "RPBE": -0.12}, {"member": "Rh", "r²SCAN": -0.77, "PBEsol": -0.88, "RPBE": -0.75}, {"member": "Ir", "r²SCAN": -1.13, "PBEsol": -1.25, "RPBE": -1.04}], "agreement": {"margin": 0.05, "all methods": {"on_each_member's_sign": {"agree": 4, "disagree": 0}, "on_each_pair's_order": {"agree": 5, "disagree": 0, "too_close_to_tell": 1}}, "PBEsol against r²SCAN": {"on_each_member's_sign": {"agree": 4, "disagree": 0}, "on_each_pair's_order": {"agree": 5, "disagree": 0, "too_close_to_tell": 1}, "mean_difference": -0.0625, "mean_absolute_difference_as_percent_of_the_mean_size": 11.5, "mean_absolute_difference_in_changes_between_members_as_percent_of_their_mean_size": 11.8}, "RPBE against r²SCAN": {"on_each_member's_sign": {"agree": 4, "disagree": 0}, "on_each_pair's_order": {"agree": 5, "disagree": 0, "too_close_to_tell": 1}, "mean_difference": 0.01, "mean_absolute_difference_as_percent_of_the_mean_size": 11.9, "mean_absolute_difference_in_changes_between_members_as_percent_of_their_mean_size": 17.0}}}]}